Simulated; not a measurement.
{"formula": "InTi5Te8", "space_group": "C2/m", "property": "magnetic ground state among collinear orders", "method": {"name": "r²SCAN+rVV10", "program": "dft", "known_error": "On metals with no moment on V to Ni or in an f shell in our tests, it told rightly whether a magnet has a net moment or is an antiferromagnet in 4 of 7, gave moments to 7 of 18 that have no magnetic order, and made weak magnets' moments several times too large. Its competing phases and elements may have used any of our builds. Put on one zero, their energies agreed within 0.13 meV per atom in nine of ten, but about one magnetic run in fifty ended in another state."}, "notes": ["The moments are spins alone, and a site's is that within a sphere whose radius is about 0.4 of its atom's shortest bond.", "A label such as Ti1 counts that element's sites, in the structure's order.", "The values with spin–orbit coupling rest on a further run, with no atom moved and the spins started along c. All the others leave it out.", "The polarisation is averaged over about 0.1 eV.", "r²SCAN+rVV10 can give a metal moments that are too large, or that the real one lacks, and can choose the wrong order."], "caution": "Some of these results are doubtful; see the notes after them.", "values": {"magnetic_order": "ferromagnetic", "kind_of_order_is_decided_in_this_method": true, "net_moment_μB_per_formula_unit": 4.23, "magnetisation_T": 0.13, "site_moments_μB": {"Ti1": 0.66, "Ti2": 0.66, "Ti3": 0.87, "Te1": -0.05, "Te2": -0.05, "Te3": -0.06, "Te4": -0.05}, "spin_polarisation_at_fermi_level_percent": 31, "with_spin_orbit": {"sizes_of_spin_moments_μB": {"Ti": {"from": 0.65, "to": 0.87}}, "net_spin_moment_μB_per_formula_unit": 4.24}, "without_it_on_the_same_k_points": {"sizes_of_spin_moments_μB": {"Ti": {"from": 0.65, "to": 0.87}}, "net_spin_moment_μB_per_formula_unit": 4.21}, "list_of_orders": [{"order": "parallel spins", "energy_meV_per_magnetic_atom": 0}, {"order": "spins opposed in none of the Ti2–Ti3 pairs at 3.38 Å, none of the Ti3–Ti3 pairs at 3.51 Å, all of the Ti2–Ti2 pairs at 4.53 Å and none of the Ti1–Ti3 pairs at 5.13 Å", "energy_meV_per_magnetic_atom": 5.3}, {"order": "spins opposed in all of the Ti2–Ti3 pairs at 3.38 Å, none of the Ti3–Ti3 pairs at 3.51 Å, all of the Ti2–Ti2 pairs at 4.53 Å and all of the Ti1–Ti3 pairs at 5.13 Å", "energy_meV_per_magnetic_atom": 9.6}]}, "structure": {"cell": {"a": 20.233, "b": 3.852, "c": 9.696, "beta": 104.26}, "sites": [["In", "2a", 0, 0, 0], ["Ti", "2d", 0, 0.5, 0.5], ["Ti", "4i", 0.1481, 0, 0.4945], ["Ti", "4i", 0.2102, 0, 0.8517], ["Te", "4i", 0.0716, 0, 0.6854], ["Te", "4i", 0.2588, 0, 0.3431], ["Te", "4i", 0.3425, 0, 0.9994], ["Te", "4i", 0.4161, 0, 0.6904]], "relaxed_in": "r²SCAN+rVV10", "starting_structure": "a guess, made by putting other elements into another crystal's structure, and relaxing or resizing it with learned potentials"}, "ground_state": {"method": "r²SCAN+rVV10", "program": "dft", "energy_above_hull_meV_per_atom": 23}, "notes_on_the_results": {"notes": ["By their coarse meshes of k-points, the list's energies can be several meV off.", "This is the lowest state found from 28 collinear starts. The list's distances and energies, per Ti, are from rougher runs with fewer k-points, on the structure relaxed from parallel spins. With the two compared states relaxed and with the full k-points, the best other state lies 5.1 meV per Ti higher. The list leaves out further states, from +10.0 up."]}}